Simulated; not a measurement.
{"subject": "Diffusion of H along the (20-21)[1-210] symmetric tilt boundary of Ru (hcp)", "series": ["Solutes and the host's own atoms diffusing along the (20-21)[1-210] symmetric tilt boundary of Ru (hcp), in which the moving element changes", "Diffusion of H along grain boundaries of Ru (hcp), in which the boundary changes", "Diffusion of H along the (20-21)[1-210] symmetric tilt boundary of metals, in which the host changes"], "method": "Plane-wave PAW r²SCAN, at a cutoff of 510 eV, with no spin–orbit coupling, zero-point energy, tunnelling or entropy. The periodic cell has 132 sites and one defect, 8.1 Å from its images. Its size is fixed, as are the atoms at its second boundary, 12.5 Å away. The perfect crystal's cell has 96 sites, and meshes that are about as dense. A learned potential proposed the defect's forms and the hops between them, some of several atoms at once, within about 4.5 Å of the boundary. An optimiser of ours then relaxed on r²SCAN's forces the forms that might be lowest, and the forms and saddles of the lowest routes, aiming at 0.03 eV/Å, on 5 k-points and with a Gaussian smearing of 0.25 eV. Those runs had no spin. Hops in which atoms pass from site to site in a ring round the cell were left out. Each relaxed hop was traced from end to end, in steps that move no atom by more than about 0.7 Å, so a short one may have no points but its ends and its top. No frequencies were calculated. Each energy is a single point on 33 k-points, with a search for lower electronic states, extrapolated from a smearing of 0.15 eV. There the program solves a few k-points and interpolates to the rest, and the search's trials take a coarser mesh. The other methods are such single points on r²SCAN's deciding structures, on 33 k-points, scaled to their own volume of Ru: PBEsol (480 eV, lengths × 0.9954) and RPBE (480 eV, lengths × 1.0116). Lengths, charges and moments are r²SCAN's. A route is a chain of hops that carries H on without end, at least partly along the named direction, and its migration barrier is its highest point over that defect's lowest form. Each activation energy counts from the lowest state in its own cell, so where the boundary binds the mover it can have a higher one than the crystal and still carry more. An activation energy adds the cost of forming that defect from the lowest state of H in the same cell, with the host's atoms taken from or given to the perfect crystal. H was made to travel only as an interstitial.", "known_errors": "In random cases without a gap, a second search, twice as hard and on another potential, changed the easiest direction's value by 0.03 eV on average (2% of the mean value), and by over 0.1 eV in 4 of 32, and the other direction's by 0.02 eV on average (1% of the mean value), and by over 0.1 eV in 3 of 32. In tests, mostly of metals' grain boundaries, a new search in a cell of about twice the area changed the easiest direction's value by 0.15 eV on average (8% of the mean value), and by over 0.1 eV in 7 of 12, and the other direction's by 0.13 eV on average (6% of the mean value), and by over 0.1 eV in 3 of 11. One ordered boundary or interface at 0 K isn't a real one, which is more disordered and has many routes.", "lab_check": "This sort missed its lab check, of activation energies in metals. Differences between guests in one metal were off by 0.41 eV, or 148% of their measured size. Differences between metals' self-diffusion were off by 0.50 eV, or 54% of their measured size. Most guests' measurements are of the triple product, which includes segregation, and were compared with the route's top over the guest in the perfect crystal. The median of three of our higher-energy boundaries stood for a polycrystal. Each was taken in its easiest direction, though a real polycrystal needs the harder ones too.", "clean_boundary": {"method": "r²SCAN", "crystal": "hcp", "disorientation_deg": 30.73, "energy_J_m2": 1.03, "excess_volume_A": 0.12, "work_of_separation_J_m2": 5.5, "roomiest_hole_radius_A": 2.03, "roomiest_hole_radius_in_the_bulk_A": 1.89, "repeat_in_coincidence_cells": 1, "found_by": "A search of 1,447 trials on interatomic potentials, ranked by the learned PET-MAD, varied the grains' slide, the boundary's number of atoms and its repeat, at the crystal's composition. r²SCAN relaxed the lowest candidates, and this is the lowest of those that ended soundly, or the simplest that ties with it."}, "in_the_perfect_crystal": [{"defect": "H on a site", "searched": {"PET-MAD": {"starts": 5, "forms": 1}, "r²SCAN": {"forms": 1}}, "forms": [{"form": "A", "H": {"neighbours_A": {"Ru": [1.92, 1.93, 1.98, 1.98, 2.4]}, "next_atom_beyond_those_A": 3.05, "Voronoi_volume_A3": 11.5, "from_the_nearest_Ru_site_A": 1.4, "Bader_charge_e": -0.18}, "over_the_lowest_form_eV": {"r²SCAN": 0.0}}], "lowest_form_over_the_lowest_state_of_H_here_eV": {"r²SCAN": 2.39, "PBEsol": 2.6, "RPBE": 2.27}}, {"defect": "H as an interstitial", "searched": {"PET-MAD": {"starts": 23, "forms": 2, "paths": 16}, "r²SCAN": {"forms": 1, "paths": 1}}, "forms": [{"form": "A", "H": {"neighbours_A": {"Ru": [1.93, 1.93, 1.93, 1.93, 1.93, 1.93]}, "next_atom_beyond_those_A": 3.31, "Voronoi_volume_A3": 7.2, "Bader_charge_e": -0.23}, "over_the_lowest_form_eV": {"r²SCAN": 0.0}}], "lowest_form_over_the_lowest_state_of_H_here_eV": {"r²SCAN": 0.0, "PBEsol": 0.0, "RPBE": 0.0}, "main_hops": [{"hop": 1, "between_forms": ["A", "A"], "atoms_that_move_A": [["H", 2.13]], "H_at_the_top": {"neighbours_A": {"Ru": [1.67, 1.67, 1.67]}, "next_atom_beyond_those_A": 2.65, "Voronoi_volume_A3": 8.2, "Bader_charge_e": -0.23}, "top_over_its_two_ends_eV": {"r²SCAN": [0.52, 0.52]}, "top_over_the_lowest_form_eV": {"r²SCAN": 0.52}}], "lowest_route_in_any_direction": {"hops_in_a_repeat": 2, "repeat_A": 4.26, "highest_hop": 1, "migration_barrier_eV": {"r²SCAN": 0.52, "PBEsol": 0.58, "RPBE": 0.49}}}], "at_the_boundary": [{"defect": "H on a site", "searched": {"PET-MAD": {"starts": 25, "forms": 9}, "r²SCAN": {"forms": 1}}, "forms": [{"form": "A", "H": {"height_A": 0.75, "neighbours_A": {"Ru": [1.85, 1.85, 1.95]}, "next_atom_beyond_those_A": 2.77, "Voronoi_volume_A3": 12.3, "from_the_nearest_Ru_site_A": 1.14, "Bader_charge_e": -0.23}, "over_the_lowest_form_eV": {"r²SCAN": 0.0}}], "lowest_form_over_the_lowest_state_of_H_here_eV": {"r²SCAN": 1.59, "PBEsol": 1.75, "RPBE": 1.5}}, {"defect": "H as an interstitial", "searched": {"PET-MAD": {"starts": 76, "forms": 27, "paths": 243}, "r²SCAN": {"forms": 5, "paths": 5, "further_tops_looked_at": 7}}, "forms": [{"form": "A", "H": {"height_A": 0.0, "neighbours_A": {"Ru": [1.91, 1.91, 2.04, 2.04, 2.04, 2.04]}, "next_atom_beyond_those_A": 3.3, "Voronoi_volume_A3": 8.7, "Bader_charge_e": -0.21}, "over_the_lowest_form_eV": {"r²SCAN": 0.0}}, {"form": "B", "H": {"height_A": 0.0, "neighbours_A": {"Ru": [2.0, 2.0, 2.03, 2.03, 2.03, 2.03, 2.55]}, "next_atom_beyond_those_A": 3.34, "Voronoi_volume_A3": 8.4, "Bader_charge_e": -0.18}, "over_the_lowest_form_eV": {"r²SCAN": 0.05}}, {"form": "C", "H": {"height_A": 0.56, "neighbours_A": {"Ru": [1.85, 1.86, 1.91, 2.06, 2.07]}, "next_atom_beyond_those_A": 2.62, "Voronoi_volume_A3": 8.3, "Bader_charge_e": -0.21}, "over_the_lowest_form_eV": {"r²SCAN": 0.08}}, {"form": "D", "H": {"height_A": 1.06, "neighbours_A": {"Ru": [1.89, 1.91, 1.91, 1.93, 2.04, 2.04]}, "next_atom_beyond_those_A": 3.28, "Voronoi_volume_A3": 7.5, "Bader_charge_e": -0.23}, "over_the_lowest_form_eV": {"r²SCAN": 0.16}}, {"form": "E", "H": {"height_A": 1.72, "neighbours_A": {"Ru": [1.88, 1.92, 1.92, 1.94, 1.94, 1.94]}, "next_atom_beyond_those_A": 3.28, "Voronoi_volume_A3": 7.1, "Bader_charge_e": -0.22}, "over_the_lowest_form_eV": {"r²SCAN": 0.32}}], "lowest_form_over_the_lowest_state_of_H_here_eV": {"r²SCAN": 0.0, "PBEsol": 0.0, "RPBE": 0.0}, "main_hops": [{"hop": 1, "between_forms": ["B", "A"], "atoms_that_move_A": [["H", 1.51]], "H_at_the_top": {"height_A": 0.0, "neighbours_A": {"Ru": [1.83, 1.83, 1.9, 1.9]}, "next_atom_beyond_those_A": 2.6, "Voronoi_volume_A3": 8.7, "Bader_charge_e": -0.18}, "top_over_its_two_ends_eV": {"r²SCAN": [0.05, 0.1]}, "top_over_the_lowest_form_eV": {"r²SCAN": 0.1}}, {"hop": 2, "between_forms": ["C", "A"], "atoms_that_move_A": [["H", 2.37]], "H_at_the_top": {"height_A": 0.0, "neighbours_A": {"Ru": [1.84, 1.84, 1.84, 1.84]}, "next_atom_beyond_those_A": 2.66, "Voronoi_volume_A3": 8.7, "Bader_charge_e": -0.18}, "top_over_its_two_ends_eV": {"r²SCAN": [0.13, 0.21]}, "top_over_the_lowest_form_eV": {"r²SCAN": 0.21}}, {"hop": 3, "between_forms": ["D", "C"], "atoms_that_move_A": [["H", 1.83]], "H_at_the_top": {"height_A": 0.83, "neighbours_A": {"Ru": [1.71, 1.71, 1.72]}, "next_atom_beyond_those_A": 2.5, "Voronoi_volume_A3": 8.9, "Bader_charge_e": -0.23}, "top_over_its_two_ends_eV": {"r²SCAN": [0.21, 0.29]}, "top_over_the_lowest_form_eV": {"r²SCAN": 0.37}}, {"hop": 4, "between_forms": ["B", "E"], "atoms_that_move_A": [["H", 2.57]], "H_at_the_top": {"height_A": 0.93, "neighbours_A": {"Ru": [1.65, 1.66, 1.66]}, "next_atom_beyond_those_A": 2.59, "Voronoi_volume_A3": 8.4, "Bader_charge_e": -0.23}, "top_over_its_two_ends_eV": {"r²SCAN": [0.75, 0.48]}, "top_over_the_lowest_form_eV": {"r²SCAN": 0.8}}, {"hop": 5, "between_forms": ["E", "D"], "atoms_that_move_A": [["H", 2.3]], "H_at_the_top": {"height_A": 1.49, "neighbours_A": {"Ru": [1.65, 1.66, 1.66]}, "next_atom_beyond_those_A": 2.61, "Voronoi_volume_A3": 8.2, "Bader_charge_e": -0.23}, "top_over_its_two_ends_eV": {"r²SCAN": [0.55, 0.7]}, "top_over_the_lowest_form_eV": {"r²SCAN": 0.87}}], "lowest_route_along_[1-210]": {"hops_in_a_repeat": 2, "repeat_A": {"[1-210]": 2.7, "[10-1-4]": 0.0}, "highest_hop": 1, "migration_barrier_eV": {"r²SCAN": 0.1, "PBEsol": 0.1, "RPBE": 0.08}}, "lowest_route_along_[10-1-4]": {"hops_in_a_repeat": 5, "repeat_A": {"[1-210]": 1.35, "[10-1-4]": 8.84}, "highest_hop": 5, "migration_barrier_eV": {"r²SCAN": 0.87, "PBEsol": 0.95, "RPBE": 0.81}}}], "result": {"in the perfect crystal": {"carried_in_r²SCAN_by": "H as an interstitial", "activation_energy_eV": {"r²SCAN": 0.52, "PBEsol": 0.58, "RPBE": 0.49}}, "along [1-210]": {"carried_in_r²SCAN_by": "H as an interstitial", "activation_energy_eV": {"r²SCAN": 0.1, "PBEsol": 0.1, "RPBE": 0.08}}, "along [10-1-4]": {"carried_in_r²SCAN_by": "H as an interstitial", "activation_energy_eV": {"r²SCAN": 0.87, "PBEsol": 0.95, "RPBE": 0.81}}, "segregation_energy_eV_negative_if_bound": {"r²SCAN": -0.25, "PBEsol": -0.26, "RPBE": -0.23}, "easiest_top_over_the_lowest_state_in_the_perfect_crystal_eV": {"r²SCAN": -0.15, "PBEsol": -0.16, "RPBE": -0.15}, "easiest_direction_less_the_perfect_crystal_eV": {"r²SCAN": -0.42, "PBEsol": -0.48, "RPBE": -0.41}, "agreement": "The methods agree on the sign. In r²SCAN, PBEsol and RPBE the activation energy is lower along the boundary. They span 0.07 eV, or 15% of the largest.", "with_the_segregation_energy_counted": {"about": "That difference plus the segregation energy is the change in the activation energy of the flux of H, while it's dilute and in equilibrium with the perfect crystal. A strongly bound one soon fills its sites, and then gains less.", "easiest_direction_less_the_perfect_crystal_eV": {"r²SCAN": -0.67, "PBEsol": -0.75, "RPBE": -0.64}, "agreement": "The methods agree on the sign. In r²SCAN, PBEsol and RPBE that flux has a lower activation energy along the boundary. They span 0.11 eV, or 15% of the largest."}, "log10_rates": {"about": "The common logarithm of (kT/h) exp(−E/kT), per second, with that activation energy as E. The prefactor is assumed, and entropies and correlation are left out, so it may be off by a few powers of ten.", "at_100_C": {"easiest direction": {"r²SCAN": 11.5, "PBEsol": 11.5, "RPBE": 11.8, "spread": 0.3}, "perfect crystal": {"r²SCAN": 5.9, "PBEsol": 5.1, "RPBE": 6.3, "spread": 1.2}}, "at_400_C": {"easiest direction": {"r²SCAN": 12.4, "PBEsol": 12.4, "RPBE": 12.5, "spread": 0.1}, "perfect crystal": {"r²SCAN": 9.3, "PBEsol": 8.8, "RPBE": 9.5, "spread": 0.7}}}}, "structures": {"of": "H as an interstitial, at the boundary, relaxed in r²SCAN", "cell_A": [[8.1123, 0.0, 0.0], [-4.0562, 8.8405, 0.0], [0.0, 0.0, 25.0707]], "boundary_at_z_A": 12.54, "symbols": "Ru Ru Ru Ru Ru Ru Ru Ru Ru Ru Ru Ru Ru Ru Ru Ru Ru Ru Ru Ru Ru Ru Ru Ru Ru Ru Ru Ru Ru Ru Ru Ru Ru Ru Ru Ru Ru Ru Ru Ru Ru Ru Ru Ru Ru Ru Ru Ru Ru Ru Ru Ru Ru Ru Ru Ru Ru Ru Ru Ru Ru Ru Ru Ru Ru Ru Ru Ru Ru Ru Ru Ru Ru Ru Ru Ru Ru Ru Ru Ru Ru Ru Ru Ru Ru Ru Ru Ru Ru Ru Ru Ru Ru Ru Ru Ru Ru Ru Ru Ru Ru Ru Ru Ru Ru Ru Ru Ru Ru Ru Ru Ru Ru Ru Ru Ru Ru Ru Ru Ru Ru Ru Ru Ru Ru Ru Ru Ru Ru Ru Ru Ru H", "lowest_form_A": [[1.35, 8.22, 0.0], [1.35, 1.65, 0.0], [1.35, 4.11, 1.18], [0.0, 6.35, 1.33], [0.0, 6.35, 23.74], [1.35, 4.11, 23.9], [4.06, 8.22, 0.0], [4.06, 1.65, 0.0], [4.06, 4.11, 1.18], [2.7, 6.35, 1.33], [2.7, 6.35, 23.74], [4.06, 4.11, 23.9], [6.76, 8.22, 0.0], [6.76, 1.65, 0.0], [6.76, 4.11, 1.18], [5.41, 6.35, 1.33], [5.41, 6.35, 23.74], [6.76, 4.11, 23.9], [1.35, 0.0, 2.2], [0.0, 2.25, 2.37], [-0.0, 4.71, 3.39], [1.35, 6.99, 3.52], [-0.0, 0.61, 4.48], [1.35, 2.86, 4.66], [1.35, 5.35, 5.61], [0.0, 7.61, 5.8], [1.35, 1.23, 6.73], [0.0, 3.48, 6.91], [-0.0, 5.97, 7.87], [1.35, 8.22, 8.05], [-0.01, 1.84, 9.01], [1.35, 4.12, 9.14], [1.35, 6.6, 10.16], [-0.0, 8.83, 10.33], [1.35, 2.46, 11.18], [-0.02, 4.74, 11.34], [-0.0, 0.61, 12.54], [-0.01, 7.18, 12.53], [-0.02, 4.74, 13.74], [1.35, 2.46, 13.89], [-0.0, 8.83, 14.74], [1.35, 6.6, 14.92], [1.35, 4.12, 15.93], [-0.0, 1.84, 16.06], [1.35, 8.23, 17.02], [-0.0, 5.98, 17.2], [0.0, 3.48, 18.16], [1.35, 1.23, 18.34], [0.0, 7.61, 19.27], [1.35, 5.35, 19.46], [1.35, 2.86, 20.41], [-0.0, 0.61, 20.59], [1.35, 6.99, 21.55], [-0.0, 4.71, 21.68], [-0.0, 2.25, 22.7], [1.35, 0.0, 22.87], [4.05, 0.0, 2.2], [2.7, 2.25, 2.37], [2.7, 4.71, 3.39], [4.06, 6.99, 3.52], [2.7, 0.61, 4.48], [4.06, 2.86, 4.66], [4.05, 5.35, 5.61], [2.7, 7.61, 5.8], [4.05, 1.23, 6.72], [2.7, 3.48, 6.91], [2.7, 5.97, 7.87], [4.06, 8.23, 8.05], [2.7, 1.84, 9.01], [4.06, 4.12, 9.14], [4.05, 6.59, 10.16], [2.7, 8.83, 10.33], [4.06, 2.48, 11.2], [2.72, 4.74, 11.34], [2.71, 0.61, 12.54], [2.7, 7.18, 12.53], [2.72, 4.74, 13.74], [4.06, 2.48, 13.87], [2.7, 8.83, 14.74], [4.06, 6.59, 14.91], [4.06, 4.12, 15.93], [2.7, 1.84, 16.06], [4.06, 8.23, 17.02], [2.7, 5.98, 17.2], [2.7, 3.48, 18.16], [4.05, 1.23, 18.35], [2.7, 7.61, 19.27], [4.05, 5.35, 19.46], [4.06, 2.86, 20.41], [2.7, 0.61, 20.59], [4.06, 6.99, 21.55], [2.7, 4.71, 21.68], [2.7, 2.25, 22.7], [4.05, 0.0, 22.87], [6.76, 0.0, 2.2], [5.41, 2.25, 2.37], [5.41, 4.71, 3.39], [6.76, 6.99, 3.52], [5.4, 0.61, 4.48], [6.76, 2.86, 4.66], [6.76, 5.35, 5.61], [5.41, 7.61, 5.8], [6.76, 1.23, 6.72], [5.41, 3.48, 6.91], [5.4, 5.97, 7.87], [6.76, 8.23, 8.05], [5.4, 1.84, 9.01], [6.76, 4.12, 9.14], [6.76, 6.59, 10.16], [5.41, 8.83, 10.33], [6.75, 2.48, 11.2], [5.41, 4.72, 11.36], [5.41, 0.61, 12.54], [5.4, 7.19, 12.54], [5.41, 4.72, 13.72], [6.75, 2.48, 13.87], [5.41, 8.83, 14.74], [6.76, 6.59, 14.91], [6.76, 4.12, 15.93], [5.41, 1.84, 16.06], [6.76, 8.23, 17.02], [5.4, 5.98, 17.2], [5.41, 3.48, 18.16], [6.76, 1.23, 18.35], [5.41, 7.61, 19.27], [6.76, 5.35, 19.46], [6.76, 2.86, 20.41], [5.41, 0.61, 20.59], [6.76, 6.99, 21.55], [5.41, 4.71, 21.68], [5.41, 2.25, 22.7], [6.76, 0.0, 22.87], [1.35, 3.81, 12.54]], "top_of_the_easiest_route_A": [[1.35, 8.22, 0.0], [1.35, 1.65, 0.0], [1.35, 4.11, 1.18], [0.0, 6.35, 1.33], [0.0, 6.35, 23.74], [1.35, 4.11, 23.9], [4.06, 8.22, 0.0], [4.06, 1.65, 0.0], [4.06, 4.11, 1.18], [2.7, 6.35, 1.33], [2.7, 6.35, 23.74], [4.06, 4.11, 23.9], [6.76, 8.22, 0.0], [6.76, 1.65, 0.0], [6.76, 4.11, 1.18], [5.41, 6.35, 1.33], [5.41, 6.35, 23.74], [6.76, 4.11, 23.9], [1.35, 0.0, 2.2], [0.0, 2.25, 2.36], [-0.0, 4.71, 3.39], [1.35, 6.99, 3.52], [-0.0, 0.61, 4.48], [1.35, 2.86, 4.66], [1.35, 5.35, 5.61], [0.0, 7.61, 5.8], [1.35, 1.23, 6.73], [0.0, 3.48, 6.91], [-0.0, 5.97, 7.87], [1.35, 8.22, 8.04], [-0.0, 1.84, 9.01], [1.35, 4.13, 9.14], [1.35, 6.6, 10.15], [-0.0, 8.83, 10.33], [1.36, 2.46, 11.18], [-0.01, 4.75, 11.32], [-0.01, 0.61, 12.54], [-0.01, 7.17, 12.53], [-0.01, 4.75, 13.75], [1.36, 2.46, 13.89], [-0.0, 8.83, 14.74], [1.35, 6.6, 14.92], [1.35, 4.13, 15.93], [-0.0, 1.84, 16.06], [1.35, 8.23, 17.03], [-0.0, 5.98, 17.2], [0.0, 3.49, 18.16], [1.35, 1.23, 18.34], [0.0, 7.61, 19.27], [1.35, 5.35, 19.46], [1.35, 2.86, 20.41], [-0.0, 0.61, 20.59], [1.35, 6.99, 21.55], [-0.0, 4.71, 21.68], [-0.0, 2.25, 22.71], [1.35, 0.0, 22.87], [4.05, 0.0, 2.2], [2.7, 2.25, 2.36], [2.7, 4.71, 3.38], [4.06, 6.99, 3.52], [2.7, 0.61, 4.48], [4.06, 2.86, 4.66], [4.05, 5.35, 5.61], [2.7, 7.61, 5.8], [4.05, 1.23, 6.72], [2.7, 3.48, 6.91], [2.7, 5.97, 7.87], [4.06, 8.23, 8.05], [2.7, 1.84, 9.0], [4.05, 4.12, 9.14], [4.05, 6.59, 10.16], [2.7, 8.83, 10.32], [4.05, 2.48, 11.2], [2.71, 4.73, 11.35], [2.7, 0.6, 12.54], [2.7, 7.19, 12.53], [2.71, 4.73, 13.72], [4.05, 2.48, 13.87], [2.7, 8.83, 14.74], [4.05, 6.59, 14.91], [4.06, 4.12, 15.93], [2.71, 1.84, 16.07], [4.05, 8.23, 17.02], [2.7, 5.97, 17.2], [2.7, 3.49, 18.16], [4.05, 1.23, 18.35], [2.7, 7.61, 19.27], [4.05, 5.35, 19.46], [4.06, 2.86, 20.42], [2.7, 0.61, 20.59], [4.06, 6.99, 21.56], [2.7, 4.71, 21.68], [2.7, 2.25, 22.71], [4.05, 0.0, 22.87], [6.76, 0.0, 2.2], [5.41, 2.25, 2.36], [5.41, 4.71, 3.39], [6.76, 6.99, 3.52], [5.4, 0.61, 4.48], [6.76, 2.86, 4.66], [6.76, 5.35, 5.61], [5.41, 7.61, 5.8], [6.76, 1.23, 6.72], [5.41, 3.48, 6.91], [5.4, 5.97, 7.87], [6.76, 8.22, 8.04], [5.4, 1.84, 9.01], [6.76, 4.12, 9.14], [6.75, 6.59, 10.15], [5.41, 8.83, 10.32], [6.74, 2.48, 11.2], [5.4, 4.72, 11.36], [5.4, 0.61, 12.54], [5.4, 7.19, 12.53], [5.41, 4.73, 13.71], [6.74, 2.48, 13.88], [5.41, 8.83, 14.75], [6.75, 6.59, 14.92], [6.76, 4.12, 15.93], [5.41, 1.84, 16.06], [6.76, 8.23, 17.03], [5.4, 5.98, 17.2], [5.41, 3.48, 18.16], [6.76, 1.23, 18.35], [5.41, 7.61, 19.27], [6.76, 5.35, 19.46], [6.76, 2.86, 20.41], [5.41, 0.61, 20.59], [6.76, 6.99, 21.56], [5.41, 4.71, 21.68], [5.41, 2.25, 22.71], [6.76, 0.0, 22.87], [0.63, 3.45, 12.54]]}, "run_times": ["search for forms and paths on the learned potential PET-MAD, 11 runs (96 to 133 atoms): 2 to 271 s each on 8 vCPUs (AMD EPYC, Intel Xeon).", "search for forms and paths on the learned potential PET-MAD (133 atoms): 1,985 s on 16 vCPUs (AMD EPYC).", "r²SCAN relaxations of forms, paths and saddles in the DFT code, 16 runs (96 to 133 atoms): 278 to 1,792 s each on 8 vCPUs (AMD EPYC, Intel Xeon).", "r²SCAN single point, with a search for lower electronic states, in the DFT code, 5 runs (132 to 133 atoms): 47 to 56 s each on one H100.", "PBEsol stresses of the perfect crystal, for its lattice, in the DFT code (2 atoms): 13 s on 16 vCPUs (AMD EPYC).", "PBEsol single point, with a search for lower electronic states, in the DFT code, 6 runs (132 to 133 atoms): 24 to 41 s each on one H100.", "RPBE stresses of the perfect crystal, for its lattice, in the DFT code (2 atoms): 13 s on 16 vCPUs (AMD EPYC).", "RPBE single point, with a search for lower electronic states, in the DFT code, 6 runs (132 to 133 atoms): 27 to 32 s each on one H100.", "r²SCAN single point, with a search for lower electronic states, in the DFT code, 7 runs (133 atoms): 872 to 1,928 s each on 16 vCPUs (AMD EPYC, AMD EPYC 9755, Intel Xeon, Intel Xeon 6975P-C, Intel Xeon Platinum 8488C).", "r²SCAN single point, with a search for lower electronic states, in the DFT code, 4 runs (96 to 97 atoms): 584 to 987 s each on 8 vCPUs (AMD EPYC, Intel Xeon).", "PBEsol single point, with a search for lower electronic states, in the DFT code, 4 runs (96 to 97 atoms): 355 to 1,461 s each on 8 vCPUs (AMD EPYC, Intel Xeon).", "RPBE single point, with a search for lower electronic states, in the DFT code, 4 runs (96 to 97 atoms): 338 to 732 s each on 8 vCPUs (AMD EPYC, Intel Xeon)."]}